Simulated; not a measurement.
{"material": "Ia-3 Lu₂O₃(100) on P4₁2₁2 SiO₂(001)", "family": "junctions of semiconductors and insulators", "design": {"substrate": "SiO2 P4_12_12", "film": "Lu2O3", "fit": 1}, "method": "One abrupt interface between two stoichiometric slabs in vacuum, at 0 K, with the film strained to the substrate. Indices are on the axes of each space group's standard setting. Each crystal was relaxed beforehand in r²SCAN+rVV10 in VASP. The learned potential PET-MAD ranked its faces and endings, and with D3 chose the arrangement, and but for magnetic metals and some other magnets set the film's thinning and inner displacements and each slab's far face, which DFT holds as they are. r²SCAN+rVV10 in our DFT code (PAW, 480 eV, dipole correction) relaxed up to 6 Å on each side of the interface, and the same atoms of each slab alone, for up to three pairs of endings. The values are those of the pair with the highest work of separation less the cost of its two cuts, which is the potential's less what the bare slabs gain in DFT. That pair's bare substrate is then looked up in a table, made once beforehand, of the slabs that this library's calculations relaxed for the same cut of that face. The lowest in the same cell and on the same k-mesh is taken, unless one on another mesh, or in a smaller cell that tiles this one, is clearly lower. Any with more paired anions is passed over. The table's slab is run as it stands, in this cell and on this k-mesh, and here it's 0.42 J/m² lower than the search's own. So the work of separation, the substrate's bare levels and the dipole are that slab's. The bare film is the search's own, and may not be its lowest. The field that carries the joined cell's band edges to the interface is still fitted with the search's own slab. Band edges are those of the unstrained bulk crystals in HSE06, plus any spin–orbit shift, lined up by the atoms' potentials in each slab's middle, and followed to the interface along any field there. The spin–orbit shifts of Lu₂O₃ are from r²SCAN in VASP.", "check_against_measurements": {"summary": "The valence offsets were compared with published measurements on 103 pairs, whatever face was measured, and the conduction offsets on 40, many of them derived from measured gaps. They were 0.91 and 0.93 eV off (root mean square). Half of the valence offsets were within 0.38 eV, but 19 missed by over 1 eV, and the worst by 3.9 eV. Sorted afterwards, those with a face that is said to be made neutral by a partly filled plane, or with a warning of a field, did no better than predicting no change, and those with a gap of over 6 eV were about 1.2 eV off. The work and the dipole are unchecked. About a fifth of the library was added after this comparison: most of its magnets, ordered alloys and semimetals, every crystal of over 24 atoms, and those with Pr, Nd or a noble gas.", "properties": {"valence offset": {"bar": "missed, with a mean error in a change of 0.92 eV, against a bar of 0.35 and 1.76 for predicting no change", "least_change_taken_as_resolved": "0.95 eV"}, "conduction offset": {"bar": "missed, with a mean error in a change of 0.70 eV, against a bar of 0.35 and 1.42 for predicting no change", "least_change_taken_as_resolved": "0.95 eV"}}}, "known_limit": "Where our DFT code holds a lanthanide's 4f shell in the core, it uses pslibrary's PAW files with an added f projector. That projector was set by agreement with VASP, so a repeat in VASP isn't wholly independent.", "warnings": ["The 4f electrons of Lu are held in the core, as for a trivalent atom, by pslibrary's PAW files with an added f projector that was set by agreement with VASP.", "Only those faces of Lu₂O₃ that have small cells were tried, so it may have one of lower energy.", "Nothing tests how far the two crystals would react in time, or whether this interface could be grown. Other faces, endings or oxygen contents can give very different values."], "caution": "Some of these results are doubtful; see the notes after them.", "substrate": {"formula": "SiO2", "space_group": "P4_12_12", "lattice_lengths_A": [4.954, 4.954, 6.855], "face": "(001)", "cells_in_the_ending": 1, "outer_planes_before_relaxing": "O, Si at 0.4 Å, O at 0.9 Å, O at 1.7 Å", "on_the_relaxed_bare_face": "each element's outermost atom lies at a depth of 0.0 Å for O and 1.5 Å for Si", "hse06_gap_eV": 7.56, "r2scan_rvv10_gap_without_spin_orbit_coupling_eV": 6.27, "spin_orbit_coupling_included": false, "bare_ionisation_energy_eV": 10.9, "bare_electron_affinity_eV": 3.34}, "film": {"formula": "Lu2O3", "space_group": "Ia-3", "lattice_lengths_A": null, "face": "(100)", "cells_in_the_ending": 1, "outer_planes_before_relaxing": "O₂, Lu₂ at 1.2 Å, Lu₂ at 1.6 Å, O₆ at 2.4 Å (the cut goes through a plane of O₈, and leaves it partly filled, with O₂)", "on_the_relaxed_bare_face": "each element's outermost atom lies at a depth of 0.0 Å for O and 1.2 Å for Lu", "note": "The lattice lengths are the unstrained crystal's, and the bare levels the strained film's.", "hse06_gap_eV": 5.72, "r2scan_rvv10_gap_without_spin_orbit_coupling_eV": 4.64, "spin_orbit_coupling_included": true, "bare_ionisation_energy_eV": 7.8, "bare_electron_affinity_eV": 2.08}, "fit": null, "values": {"valence_offset_eV": 1.25, "conduction_offset_eV": -0.59, "work_of_separation_J_per_m2": 2.15, "shortest_distance_across_A": 1.61, "interface_dipole_eV": -1.86, "alignment": "straddling (type I), with the lower conduction edge in Lu₂O₃ and the higher valence edge in Lu₂O₃"}, "standard_errors": {}, "definitions": {"valence_offset_eV": "The film's valence edge less the substrate's.", "conduction_offset_eV": "The film's conduction edge less the substrate's.", "work_of_separation_J_per_m2": "The energy to part the interface into two relaxed slabs, with the film still strained.", "shortest_distance_across_A": "The shortest distance between an atom of the substrate and one of the film.", "interface_dipole_eV": "How far joining raises the film's levels against the substrate's, from where a common vacuum level puts them."}, "search": ["the learned potential PET-MAD, with D3's dispersion, relaxed 120 placings of 4 pairs of endings, and has a work of separation of 2.63 J/m² for this one, against its own bare slabs", "SiO₂ ends, before relaxing and in one cell of its face, in O, Si at 0.4 Å, O at 0.9 Å, O at 1.7 Å", "Lu₂O₃ ends, before relaxing and in one cell of its face, in O₂, Lu₂ at 1.2 Å, Lu₂ at 1.6 Å, O₆ at 2.4 Å (the cut goes through a plane of O₈, and leaves it partly filled, with O₂)"], "other_endings": ["with SiO₂ ending in O, Si at 1.3 Å, O at 1.7 Å, O at 2.5 Å, the search's own cells rank 0.16 J/m² behind in the same DFT, and that pair was taken no further", "with Lu₂O₃ ending in O, Lu₂ at 1.2 Å, Lu₂ at 1.6 Å, O₇ at 2.4 Å (the cut goes through a plane of O₈, and leaves it partly filled, with O), the search's own cells rank 0.64 J/m² behind in the same DFT, and that pair was taken no further"], "bonding": "shortest distance across 1.61 Å (O–Si, the film's atom first); contacts within 1.17 times their covalent radii and 0.7 Å of both atoms' shortest: O–Si 2.0 per nm² at 1.61 Å, Lu–O 5.1 per nm² at 2.20–2.73 Å", "structure": {"cell_A": [[9.907, 0.0, 0.0], [0.0, 9.907, 0.0], [0.0, 0.0, 56.0]], "symbols": "O Si O O Si O O Si O O Si O O Si O O Si O O Si O O Si O O Si O O Si O O Si O O Si O O Si O O Si O O Si O O Si O O Si O O Si O O Si O O Si O O Si O O Si O O Si O O Si O O Si O O Si O O Si O O Si O O Si O O Si O O Si O O Si O O Si O O Si O O Si O O Si O O Si O O Si O O Si O O Si O O Si O O Si O O Si O O Si O O O Lu Lu Lu Lu O O O O O O O O O O Lu Lu Lu Lu Lu Lu Lu Lu O O O O O O O O O O O O Lu Lu Lu Lu Lu Lu Lu Lu O O O O O O O O O O O O Lu Lu Lu Lu Lu Lu Lu Lu O O O O O O O O O O O O Lu Lu Lu Lu Lu Lu Lu Lu O O O O O O O O O O O O Lu Lu Lu Lu Lu Lu Lu Lu O O O O O O O O O O O O Lu Lu Lu Lu Lu Lu Lu Lu O O O O O O O O O O O O Lu Lu Lu Lu Lu Lu Lu Lu O O O O O O O O O O Lu Lu Lu Lu O O", "substrate_atoms": 132, "positions_from_the_learned_potential_A": [[4.17, 1.31, 6.94], [0.48, 0.94, 7.69], [1.1, 4.43, 7.85], [1.34, 1.92, 8.62], [1.53, 3.46, 9.07], [3.06, 3.67, 9.51], [0.59, 3.77, 10.35], [4.0, 3.99, 10.78], [3.79, 0.58, 11.22], [3.65, 3.05, 12.04], [3.44, 1.51, 12.49], [1.91, 1.3, 12.94], [4.38, 1.17, 13.76], [0.96, 0.96, 14.21], [1.17, 4.38, 14.66], [1.3, 1.91, 15.47], [1.51, 3.44, 15.92], [3.05, 3.65, 16.37], [0.57, 3.78, 17.18], [3.99, 3.99, 17.63], [3.78, 0.57, 18.08], [3.65, 3.05, 18.9], [3.44, 1.51, 19.35], [1.85, 1.45, 19.63], [4.32, 1.07, 20.6], [0.97, 1.02, 20.89], [1.08, 4.49, 21.9], [1.44, 1.87, 22.18], [1.5, 3.31, 22.92], [3.03, 3.59, 23.39], [0.56, 3.18, 24.26], [4.18, 2.96, 24.33], [4.02, 1.31, 24.24], [4.17, 6.26, 6.94], [0.48, 5.9, 7.69], [1.1, 9.39, 7.85], [1.34, 6.87, 8.62], [1.53, 8.41, 9.07], [3.06, 8.62, 9.51], [0.59, 8.73, 10.35], [4.0, 8.94, 10.78], [3.79, 5.53, 11.22], [3.65, 8.0, 12.04], [3.44, 6.47, 12.49], [1.91, 6.26, 12.94], [4.38, 6.13, 13.76], [0.96, 5.92, 14.21], [1.17, 9.34, 14.66], [1.3, 6.86, 15.47], [1.51, 8.39, 15.92], [3.05, 8.6, 16.37], [0.57, 8.73, 17.18], [3.99, 8.94, 17.63], [3.78, 5.52, 18.08], [3.65, 8.0, 18.9], [3.44, 6.47, 19.35], [1.96, 6.15, 19.92], [4.43, 6.14, 20.62], [0.95, 5.93, 21.17], [1.2, 9.33, 21.03], [1.23, 7.04, 22.33], [1.4, 8.64, 22.47], [2.89, 9.03, 22.95], [0.34, 9.33, 23.46], [3.7, 9.59, 24.21], [4.1, 3.26, 25.89], [9.12, 1.31, 6.94], [5.43, 0.94, 7.69], [6.06, 4.43, 7.85], [6.3, 1.92, 8.62], [6.48, 3.46, 9.07], [8.02, 3.67, 9.51], [5.54, 3.77, 10.35], [8.95, 3.99, 10.78], [8.74, 0.58, 11.22], [8.6, 3.05, 12.04], [8.39, 1.51, 12.49], [6.86, 1.3, 12.94], [9.34, 1.17, 13.76], [5.92, 0.96, 14.21], [6.13, 4.38, 14.66], [6.26, 1.91, 15.47], [6.47, 3.44, 15.92], [8.0, 3.65, 16.37], [5.52, 3.78, 17.18], [8.94, 3.99, 17.63], [8.73, 0.57, 18.08], [8.6, 3.05, 18.9], [8.39, 1.51, 19.35], [6.85, 1.21, 19.74], [9.3, 1.26, 20.65], [5.88, 0.88, 20.99], [6.35, 4.5, 21.63], [6.16, 1.92, 22.16], [6.63, 3.34, 22.7], [8.15, 3.17, 23.16], [5.66, 3.56, 24.0], [8.91, 2.73, 24.56], [8.81, 1.09, 24.83], [9.12, 6.26, 6.94], [5.43, 5.9, 7.69], [6.06, 9.39, 7.85], [6.3, 6.87, 8.62], [6.48, 8.41, 9.07], [8.02, 8.62, 9.51], [5.54, 8.73, 10.35], [8.95, 8.94, 10.78], [8.74, 5.53, 11.22], [8.6, 8.0, 12.04], [8.39, 6.47, 12.49], [6.86, 6.26, 12.94], [9.34, 6.13, 13.76], [5.92, 5.92, 14.21], [6.13, 9.34, 14.66], [6.26, 6.86, 15.47], [6.47, 8.39, 15.92], [8.0, 8.6, 16.37], [5.52, 8.73, 17.18], [8.94, 8.94, 17.63], [8.73, 5.52, 18.08], [8.6, 8.0, 18.9], [8.39, 6.47, 19.35], [6.88, 6.35, 19.89], [9.36, 6.09, 20.6], [5.95, 6.01, 21.16], [6.1, 9.32, 21.59], [6.19, 6.94, 22.47], [6.28, 8.49, 22.97], [7.68, 8.84, 23.68], [5.14, 8.85, 24.09], [8.99, 9.36, 24.48], [8.27, 3.7, 25.7], [7.3, 9.8, 49.05], [5.15, 7.24, 49.06], [4.32, 5.94, 47.81], [8.17, 1.15, 47.81], [1.31, 3.51, 47.41], [6.21, 8.52, 47.85], [0.09, 1.81, 46.91], [7.65, 7.11, 46.68], [4.76, 0.03, 46.67], [2.49, 5.26, 46.92], [7.18, 2.57, 46.67], [5.31, 4.53, 46.65], [4.86, 7.17, 46.22], [0.01, 4.56, 46.23], [7.59, 9.86, 46.22], [2.59, 2.51, 46.2], [6.03, 1.22, 45.45], [6.42, 5.9, 45.43], [1.27, 5.92, 45.22], [1.29, 1.17, 45.2], [3.84, 3.95, 45.28], [8.44, 8.28, 45.17], [8.64, 3.16, 45.3], [4.01, 8.74, 45.16], [7.76, 4.69, 44.15], [2.67, 7.3, 44.2], [4.72, 2.43, 44.14], [9.79, 9.71, 44.19], [2.22, 4.63, 43.88], [0.34, 2.48, 43.88], [5.36, 9.62, 43.84], [7.11, 7.4, 43.83], [2.6, 0.1, 43.89], [5.02, 5.14, 43.79], [7.45, 1.98, 43.8], [9.86, 7.0, 43.92], [1.28, 8.5, 42.98], [6.24, 3.56, 42.94], [8.39, 6.03, 42.61], [9.0, 1.09, 42.61], [4.08, 1.08, 42.61], [3.47, 6.03, 42.62], [6.24, 8.51, 42.23], [1.28, 3.56, 42.25], [4.96, 6.97, 41.41], [2.56, 2.01, 41.41], [0.01, 5.11, 41.41], [7.51, 0.14, 41.41], [5.29, 2.5, 41.32], [7.18, 4.61, 41.32], [2.24, 7.46, 41.31], [0.32, 9.56, 41.31], [9.75, 2.38, 41.01], [4.8, 9.71, 41.01], [2.72, 4.74, 41.01], [7.68, 7.32, 41.01], [1.28, 6.03, 39.94], [1.28, 1.08, 39.94], [6.24, 1.08, 39.94], [6.24, 6.04, 39.94], [8.7, 8.85, 39.94], [3.77, 3.22, 39.94], [3.77, 8.18, 39.94], [8.7, 3.89, 39.94], [2.72, 9.69, 38.87], [7.68, 2.36, 38.87], [9.75, 7.33, 38.87], [4.8, 4.75, 38.87], [7.18, 9.57, 38.56], [5.3, 7.46, 38.56], [0.32, 4.61, 38.57], [2.25, 2.51, 38.57], [7.51, 5.1, 38.47], [0.01, 0.15, 38.47], [2.56, 6.96, 38.47], [4.96, 2.02, 38.47], [6.24, 3.56, 37.63], [1.28, 8.51, 37.64], [3.44, 1.08, 37.3], [4.08, 6.04, 37.29], [9.03, 6.04, 37.3], [8.39, 1.08, 37.29], [1.28, 3.56, 36.96], [6.23, 8.51, 36.95], [0.01, 2.02, 36.12], [7.51, 6.96, 36.12], [4.96, 0.15, 36.12], [2.56, 5.1, 36.12], [0.34, 7.46, 36.02], [2.22, 9.57, 36.02], [7.2, 2.51, 36.02], [5.27, 4.61, 36.02], [4.8, 7.33, 35.71], [9.75, 4.75, 35.71], [7.67, 9.69, 35.72], [2.73, 2.36, 35.71], [6.24, 1.08, 34.65], [6.23, 6.04, 34.64], [1.28, 6.03, 34.65], [1.28, 1.08, 34.65], [3.75, 3.89, 34.64], [8.72, 8.18, 34.65], [8.72, 3.22, 34.64], [3.75, 8.85, 34.65], [7.67, 4.74, 33.58], [2.72, 7.32, 33.58], [4.8, 2.38, 33.58], [9.75, 9.71, 33.58], [2.22, 4.61, 33.27], [0.34, 2.5, 33.27], [5.27, 9.56, 33.27], [7.2, 7.46, 33.27], [2.56, 0.14, 33.17], [4.96, 5.1, 33.17], [7.51, 2.01, 33.17], [0.01, 6.97, 33.17], [1.28, 8.51, 32.35], [6.24, 3.56, 32.35], [8.43, 6.02, 31.96], [9.04, 1.08, 31.98], [4.05, 1.09, 31.98], [3.43, 6.04, 31.96], [6.23, 8.51, 31.6], [1.26, 3.59, 31.63], [4.9, 7.02, 30.67], [2.5, 2.0, 30.84], [0.05, 5.17, 30.73], [7.58, 0.07, 30.69], [5.27, 2.52, 30.76], [7.2, 4.6, 30.72], [2.16, 7.44, 30.72], [0.38, 9.59, 30.76], [9.65, 2.44, 30.45], [4.83, 9.73, 30.41], [2.77, 4.72, 30.42], [7.64, 7.29, 30.39], [1.42, 5.91, 29.08], [1.12, 1.22, 29.23], [6.28, 1.25, 29.44], [6.21, 5.88, 29.4], [8.95, 8.72, 29.4], [3.73, 3.21, 29.3], [3.52, 8.3, 29.39], [8.74, 3.93, 29.22], [2.59, 9.84, 28.29], [7.47, 2.54, 28.34], [9.82, 7.22, 28.15], [4.99, 4.58, 28.36], [0.28, 4.62, 27.83], [2.18, 2.59, 28.03], [7.45, 5.37, 27.74], [9.78, 0.07, 27.97], [2.65, 7.14, 27.88], [4.97, 1.73, 27.88], [6.21, 3.54, 26.95], [1.24, 8.6, 26.98], [3.29, 1.4, 26.75], [9.07, 5.78, 26.6], [9.37, 8.28, 25.63], [2.86, 9.42, 25.57]], "relaxed_positions_A": [[4.17, 1.31, 6.94], [0.48, 0.94, 7.69], [1.1, 4.43, 7.85], [1.34, 1.92, 8.62], [1.53, 3.46, 9.07], [3.06, 3.67, 9.51], [0.59, 3.77, 10.35], [4.0, 3.99, 10.78], [3.79, 0.58, 11.22], [3.65, 3.05, 12.04], [3.44, 1.51, 12.49], [1.91, 1.3, 12.94], [4.38, 1.17, 13.76], [0.96, 0.96, 14.21], [1.17, 4.38, 14.66], [1.3, 1.91, 15.47], [1.51, 3.44, 15.92], [3.05, 3.65, 16.37], [0.57, 3.78, 17.18], [3.99, 3.99, 17.63], [3.78, 0.57, 18.08], [3.65, 3.05, 18.9], [3.44, 1.51, 19.35], [1.85, 1.47, 19.61], [4.33, 1.08, 20.61], [0.98, 1.02, 20.88], [1.1, 4.49, 21.89], [1.44, 1.88, 22.17], [1.5, 3.31, 22.92], [3.01, 3.59, 23.43], [0.54, 3.2, 24.24], [4.18, 2.93, 24.33], [4.03, 1.29, 24.17], [4.17, 6.26, 6.94], [0.48, 5.9, 7.69], [1.1, 9.39, 7.85], [1.34, 6.87, 8.62], [1.53, 8.41, 9.07], [3.06, 8.62, 9.51], [0.59, 8.73, 10.35], [4.0, 8.94, 10.78], [3.79, 5.53, 11.22], [3.65, 8.0, 12.04], [3.44, 6.47, 12.49], [1.91, 6.26, 12.94], [4.38, 6.13, 13.76], [0.96, 5.92, 14.21], [1.17, 9.34, 14.66], [1.3, 6.86, 15.47], [1.51, 8.39, 15.92], [3.05, 8.6, 16.37], [0.57, 8.73, 17.18], [3.99, 8.94, 17.63], [3.78, 5.52, 18.08], [3.65, 8.0, 18.9], [3.44, 6.47, 19.35], [1.96, 6.16, 19.92], [4.43, 6.14, 20.61], [0.95, 5.93, 21.17], [1.24, 9.34, 21.0], [1.2, 7.05, 22.33], [1.38, 8.65, 22.45], [2.86, 9.0, 22.96], [0.29, 9.38, 23.36], [3.69, 9.58, 24.21], [4.15, 3.18, 25.9], [9.12, 1.31, 6.94], [5.43, 0.94, 7.69], [6.06, 4.43, 7.85], [6.3, 1.92, 8.62], [6.48, 3.46, 9.07], [8.02, 3.67, 9.51], [5.54, 3.77, 10.35], [8.95, 3.99, 10.78], [8.74, 0.58, 11.22], [8.6, 3.05, 12.04], [8.39, 1.51, 12.49], [6.86, 1.3, 12.94], [9.34, 1.17, 13.76], [5.92, 0.96, 14.21], [6.13, 4.38, 14.66], [6.26, 1.91, 15.47], [6.47, 3.44, 15.92], [8.0, 3.65, 16.37], [5.52, 3.78, 17.18], [8.94, 3.99, 17.63], [8.73, 0.57, 18.08], [8.6, 3.05, 18.9], [8.39, 1.51, 19.35], [6.84, 1.19, 19.72], [9.31, 1.25, 20.64], [5.89, 0.88, 20.98], [6.33, 4.49, 21.58], [6.23, 1.9, 22.15], [6.62, 3.35, 22.68], [8.15, 3.24, 23.15], [5.63, 3.56, 23.95], [8.88, 2.77, 24.55], [8.78, 1.13, 24.78], [9.12, 6.26, 6.94], [5.43, 5.9, 7.69], [6.06, 9.39, 7.85], [6.3, 6.87, 8.62], [6.48, 8.41, 9.07], [8.02, 8.62, 9.51], [5.54, 8.73, 10.35], [8.95, 8.94, 10.78], [8.74, 5.53, 11.22], [8.6, 8.0, 12.04], [8.39, 6.47, 12.49], [6.86, 6.26, 12.94], [9.34, 6.13, 13.76], [5.92, 5.92, 14.21], [6.13, 9.34, 14.66], [6.26, 6.86, 15.47], [6.47, 8.39, 15.92], [8.0, 8.6, 16.37], [5.52, 8.73, 17.18], [8.94, 8.94, 17.63], [8.73, 5.52, 18.08], [8.6, 8.0, 18.9], [8.39, 6.47, 19.35], [6.88, 6.36, 19.87], [9.36, 6.08, 20.59], [5.95, 6.01, 21.15], [6.08, 9.31, 21.58], [6.21, 6.93, 22.47], [6.27, 8.48, 22.97], [7.66, 8.85, 23.69], [5.13, 8.81, 24.09], [9.0, 9.41, 24.44], [8.25, 3.7, 25.71], [7.29, 9.77, 49.02], [5.14, 7.21, 49.02], [4.32, 5.92, 47.78], [8.16, 1.12, 47.78], [1.3, 3.49, 47.37], [6.2, 8.49, 47.81], [0.09, 1.78, 46.87], [7.64, 7.09, 46.64], [4.75, 0.01, 46.64], [2.48, 5.23, 46.88], [7.18, 2.54, 46.64], [5.31, 4.51, 46.62], [4.85, 7.14, 46.18], [0.0, 4.54, 46.2], [7.58, 9.83, 46.19], [2.58, 2.48, 46.17], [6.02, 1.2, 45.42], [6.42, 5.88, 45.4], [1.26, 5.9, 45.18], [1.28, 1.14, 45.16], [3.83, 3.93, 45.25], [8.44, 8.26, 45.13], [8.63, 3.13, 45.26], [4.0, 8.71, 45.13], [7.75, 4.66, 44.12], [2.66, 7.28, 44.17], [4.71, 2.4, 44.1], [9.78, 9.69, 44.16], [2.22, 4.61, 43.85], [0.33, 2.45, 43.85], [5.35, 9.59, 43.8], [7.1, 7.38, 43.79], [2.6, 0.07, 43.85], [5.01, 5.11, 43.75], [7.45, 1.95, 43.76], [9.85, 6.97, 43.88], [1.27, 8.48, 42.94], [6.23, 3.53, 42.91], [8.38, 6.0, 42.58], [8.99, 1.06, 42.58], [4.08, 1.06, 42.57], [3.46, 6.0, 42.58], [6.23, 8.48, 42.2], [1.27, 3.53, 42.22], [4.95, 6.94, 41.38], [2.55, 1.98, 41.38], [-0.0, 5.08, 41.38], [7.5, 0.12, 41.38], [5.29, 2.48, 41.28], [7.17, 4.59, 41.28], [2.24, 7.44, 41.28], [0.31, 9.54, 41.28], [9.75, 2.35, 40.97], [4.79, 9.68, 40.97], [2.71, 4.71, 40.98], [7.67, 7.29, 40.97], [1.27, 6.01, 39.91], [1.27, 1.06, 39.9], [6.23, 1.05, 39.91], [6.23, 6.01, 39.91], [8.7, 8.82, 39.9], [3.76, 3.2, 39.91], [3.76, 8.15, 39.9], [8.7, 3.87, 39.91], [2.71, 9.67, 38.84], [7.67, 2.34, 38.84], [9.74, 7.3, 38.84], [4.79, 4.73, 38.84], [7.17, 9.54, 38.53], [5.29, 7.43, 38.53], [0.31, 4.58, 38.53], [2.24, 2.48, 38.53], [7.5, 5.07, 38.43], [-0.0, 0.12, 38.43], [2.55, 6.93, 38.44], [4.95, 1.99, 38.43], [6.23, 3.53, 37.6], [1.27, 8.49, 37.6], [3.43, 1.05, 37.26], [4.07, 6.01, 37.26], [9.03, 6.01, 37.26], [8.38, 1.05, 37.26], [1.28, 3.53, 36.92], [6.23, 8.49, 36.91], [-0.0, 1.99, 36.08], [7.5, 6.94, 36.08], [4.95, 0.13, 36.08], [2.55, 5.07, 36.08], [0.33, 7.43, 35.99], [2.22, 9.54, 35.99], [7.19, 2.48, 35.98], [5.27, 4.58, 35.98], [4.79, 7.31, 35.68], [9.74, 4.73, 35.68], [7.67, 9.67, 35.68], [2.72, 2.34, 35.68], [6.23, 1.05, 34.61], [6.23, 6.01, 34.61], [1.27, 6.01, 34.61], [1.28, 1.06, 34.61], [3.74, 3.87, 34.61], [8.72, 8.15, 34.61], [8.72, 3.2, 34.61], [3.74, 8.82, 34.61], [7.66, 4.71, 33.54], [2.72, 7.29, 33.54], [4.79, 2.35, 33.54], [9.74, 9.68, 33.54], [2.21, 4.59, 33.23], [0.33, 2.48, 33.23], [5.27, 9.53, 33.24], [7.19, 7.44, 33.24], [2.55, 0.12, 33.14], [4.95, 5.08, 33.14], [7.51, 1.98, 33.14], [-0.0, 6.94, 33.14], [1.28, 8.48, 32.35], [6.23, 3.53, 32.35], [8.41, 6.0, 31.95], [9.04, 1.05, 31.97], [4.05, 1.06, 31.97], [3.41, 6.01, 31.95], [6.22, 8.48, 31.58], [1.26, 3.56, 31.61], [4.89, 7.0, 30.66], [2.51, 1.99, 30.84], [0.03, 5.13, 30.74], [7.58, 0.03, 30.68], [5.28, 2.48, 30.76], [7.19, 4.58, 30.73], [2.15, 7.4, 30.72], [0.38, 9.56, 30.76], [9.67, 2.4, 30.44], [4.82, 9.69, 30.39], [2.74, 4.71, 30.41], [7.63, 7.26, 30.38], [1.39, 5.9, 29.12], [1.15, 1.18, 29.25], [6.26, 1.22, 29.46], [6.21, 5.84, 29.42], [8.96, 8.69, 29.42], [3.73, 3.19, 29.34], [3.5, 8.27, 29.4], [8.72, 3.88, 29.28], [2.59, 9.8, 28.29], [7.45, 2.52, 28.38], [9.81, 7.19, 28.13], [5.0, 4.53, 28.39], [0.25, 4.58, 27.91], [2.21, 2.55, 28.06], [7.46, 5.3, 27.8], [9.8, 0.03, 28.01], [2.62, 7.12, 27.91], [4.96, 1.73, 27.92], [6.2, 3.5, 27.02], [1.24, 8.58, 27.01], [3.3, 1.37, 26.8], [9.07, 5.7, 26.67], [9.44, 8.37, 25.6], [2.86, 9.42, 25.59]], "largest_force_eV_per_A": 0.078}, "notes_on_the_results": {"warnings": ["Alone, the slab of SiO₂ has states deep in its gap, as a face that isn't fully reconstructed does. Its bare levels, the dipole and the work may therefore be far from a real surface's, and so may the line-up where the crystals hardly bond.", "Alone, the slab of Lu₂O₃ has states deep in its gap, as a face that isn't fully reconstructed does. Its bare levels, the dipole and the work may therefore be far from a real surface's, and so may the line-up where the crystals hardly bond.", "The joined cell has rearranged, moving an atom of O in SiO₂ by 2.6 Å and an atom of O in Lu₂O₃ by 1.2 Å, and another search could end elsewhere.", "The crystals have begun to react or mix, and the values include that. These atoms have lost at least half of their shortest bonds to their own crystal, and are bonded to the other: 1 O of Lu₂O₃ (from Lu to Si).", "Alone, the slab of SiO₂ has rearranged, moving an atom of O by 2.7 Å. Its bare levels are that slab's, and the work is measured against it.", "The method joins the film to the table's slab again only where under 0.5 J/m² of work is left, so this joined cell is the search's own, and may not be the lowest. A lower one would have a higher work, and could have another line-up and dipole.", "The comparison with measurements had each search's own bare slabs and joined cell, so it doesn't test a work that is found this way."], "why_null": "Values of lattice_lengths_A and fit that aren't known to be sound are left out."}, "run_times": ["structure search with the learned potential PET-MAD and D3 (292 atoms): 2,660 s on 16 vCPUs (AMD EPYC).", "r²SCAN+rVV10 potentials and edges of a bulk crystal in our DFT code (12 atoms): 4 s on 16 vCPUs (AMD EPYC).", "HSE06 band edges of a bulk crystal in our DFT code (12 atoms): 8 s on 16 vCPUs (AMD EPYC).", "r²SCAN+rVV10 potentials and edges of a bulk crystal in our DFT code (40 atoms): 13 s on 16 vCPUs (AMD EPYC).", "HSE06 band edges of a bulk crystal in our DFT code (40 atoms): 102 s on 60 vCPUs (AMD EPYC).", "r²SCAN+rVV10 relaxation of a slab in our DFT code, 8 runs (160 to 292 atoms): 754 to 4,606 s each on 16 vCPUs (AMD EPYC).", "r²SCAN+rVV10 single point of a slab in our DFT code, 5 runs (160 to 292 atoms): 454 to 1,584 s each on 16 vCPUs (AMD EPYC, Intel Xeon).", "r²SCAN+rVV10 relaxation of a slab in our DFT code, 2 runs (132 atoms): 197 to 213 s each on 16 vCPUs (AMD EPYC).", "r²SCAN+rVV10 single point of a slab in our DFT code, 2 runs (132 atoms): 46 to 57 s each on 16 vCPUs (AMD EPYC, Intel Xeon).", "r²SCAN+rVV10 single point of the table's slab in our DFT code (132 atoms): 48 s on 16 vCPUs (AMD EPYC).", "HSE06 band edges of SiO₂, at listed points and over the zone, in our DFT code (12 atoms): 13 s on 16 vCPUs (AMD EPYC).", "HSE06 band edges of Lu₂O₃, at listed points and over the zone, in our DFT code (40 atoms): 25 s on 16 vCPUs (AMD EPYC)."]}